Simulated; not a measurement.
{"formula": "Ca2GaNbO6", "space_group": "P2_1/c", "property": "orbital make-up of the electronic states", "method": {"name": "r²SCAN, with Löwdin's projections of the states", "program": "our DFT code", "known_error": "In our tests on 61 crystals, our DFT code and VASP agreed within 0.05 eV on a centre and 1 point on a share nine times in ten, but another choice of orbitals often changes a share by 10 to 60% of itself, and typically moves a centre by 0.1 eV, or by 0.3 for an early metal's d and 0.7 for a metal's p."}, "notes": ["Our DFT code projects the states on free atoms' orbitals, made orthogonal by Löwdin's method, and our own script averages over energy, so counts and shares are approximate.", "A shell's centre is the mean energy of the middle 80% of its filled states, over all its element's atoms, and its marks are the means around their 10% and 90% points. Its count includes its share of the bonds, so a formally empty shell has one too.", "What a shell has below the lowest energy that is counted, as in the 2s bands of N, O and F, is left out, so its count can be short.", "Energies are from the valence-band top, and states are counted down to −12 eV, or −17 for Ga 4s. A shell may have gaps between its marks, so its centre is a mean and needn't be a level. Weight in a distant band can pull a mark far out, and the centre too.", "The shares of the highest filled and the lowest empty state are means over any states that are degenerate with them. Those within 0.3 eV can differ, since a flatter band nearby can outweigh that state.", "The rest of the states lies in shells that aren't named, such as most elements' outer s, or in no orbital, as between the atoms. Most metals' empty p shells aren't projected on, so their neighbours' counts and shares take in part of that weight.", "The empty d shell of Ca is projected on for the shares, and not for the counts.", "The d shell of Ca is wide enough to take in part of the neighbours' states, so its weight in the filled states can be too high.", "The remaining notes are on the crystal's structure and ground state.", "In a wide-gap oxide of Ti, V, Nb, Ta, Mo or W, the gap in r²SCAN is typically 0 to 15% below the measured edge of absorption, by our tests."], "structure": {"cell": {"a": 5.403, "b": 5.517, "c": 9.387, "beta": 124.96}, "sites": [["Ca", "4e", 0.2381, 0.0459, 0.7486], ["Ga", "2a", 0, 0, 0], ["Nb", "2d", 0.5, 0, 0.5], ["O", "4e", 0.1633, 0.2071, 0.4572], ["O", "4e", 0.2494, 0.7082, 0.4553], ["O", "4e", 0.3333, 0.0231, 0.2496]], "relaxed_in": "r²SCAN", "starting_structure": "a guess, made by putting other elements into a known structure and scaling its cell"}, "values": {"filled_shells": {"Ga 4s": {"electrons_per_atom": 0.5, "centre_eV": -5.7, "lower_mark_eV": -9.5, "upper_mark_eV": -4.1}, "Ga 4p": {"electrons_per_atom": 0.7, "centre_eV": -3.53, "lower_mark_eV": -4.4, "upper_mark_eV": -1.6}, "Nb 4d": {"electrons_per_atom": 2.6, "centre_eV": -3.27, "lower_mark_eV": -4.6, "upper_mark_eV": -1.8}, "O 2p": {"electrons_per_atom": 5.1, "centre_eV": -1.72, "lower_mark_eV": -4.1, "upper_mark_eV": -0.2}}, "shares_within_0.3_eV_of_the_valence_band_top_percent": {"O 2p": 95, "Ca 3d": 2, "the rest": 2}, "shares_within_0.3_eV_of_the_conduction_band_bottom_percent": {"Nb 4d": 67, "O 2p": 21, "Ca 3d": 4, "Ga 4s": 2, "Ga 4p": 2, "the rest": 5}, "shares_of_the_highest_filled_state_percent": {"O 2p": 96, "Ca 3d": 2, "the rest": 2}, "shares_of_the_lowest_empty_state_percent": {"Nb 4d": 66, "O 2p": 18, "Ga 4s": 5, "Ca 3d": 4, "the rest": 8}}, "ground_state": {"method": "r²SCAN", "program": "our DFT code", "energy_above_hull_meV_per_atom": 2, "magnetic_order": "none"}, "run_times": {"this_property": ["Our DFT code, r²SCAN single point with density of states, 2 runs (20 atoms, 100 k-points, 800-point k-mesh for the density of states): 39 s each on 16 vCPUs (AMD EPYC).", "Of these, the runs added for the analysis of the shells (methods run: r²SCAN) used 10 vCPU-minutes.", "Of these, the runs added for the analysis of the band edges (methods run: r²SCAN) used 10 vCPU-minutes.", "A calculation may also rest on runs that weren't added for it."]}}